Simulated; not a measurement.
{"material": "F-43m NbRuSb(110) on Fm-3m HfO₂(110)", "family": "junctions of semiconductors and insulators", "design": {"substrate": "HfO2 Fm-3m", "film": "NbRuSb", "fit": 1}, "method": "One abrupt interface between two stoichiometric slabs in vacuum, at 0 K, with the film strained to the substrate. Indices are on the axes of each space group's standard setting. Each crystal was relaxed beforehand in r²SCAN+rVV10 in VASP. The learned potential PET-MAD ranked its faces and endings, and with D3 chose the arrangement, and but for magnetic metals and some other magnets set the film's thinning and inner displacements and each slab's far face, which DFT holds as they are. r²SCAN+rVV10 in our DFT code (PAW, 480 eV, dipole correction) relaxed up to 6 Å on each side of the interface, and the same atoms of each slab alone, for up to three pairs of endings. The values are those of the pair with the highest work of separation less the cost of its two cuts, which is the potential's less what the bare slabs gain in DFT. Band edges are those of the unstrained bulk crystals in HSE06, plus any spin–orbit shift from r²SCAN in VASP, lined up by the atoms' potentials in each slab's middle, and followed to the interface along any field there.", "check_against_measurements": {"summary": "The valence offsets were compared with published measurements on 103 pairs, whatever face was measured, and the conduction offsets on 40, many of them derived from measured gaps. They were 0.91 and 0.93 eV off (root mean square). Half of the valence offsets were within 0.38 eV, but 19 missed by over 1 eV, and the worst by 3.9 eV. Sorted afterwards, those with a face that is said to be made neutral by a partly filled plane, or with a warning of a field, did no better than predicting no change, and those with a gap of over 6 eV were about 1.2 eV off. The work and the dipole are unchecked. About a fifth of the library was added after this comparison: most of its magnets, ordered alloys and semimetals, every crystal of over 24 atoms, and those with Pr, Nd or a noble gas.", "properties": {"valence offset": {"bar": "missed, with a mean error in a change of 0.92 eV, against a bar of 0.35 and 1.76 for predicting no change", "least_change_taken_as_resolved": "0.95 eV"}, "conduction offset": {"bar": "missed, with a mean error in a change of 0.70 eV, against a bar of 0.35 and 1.42 for predicting no change", "least_change_taken_as_resolved": "0.95 eV"}}}, "known_limit": "Our DFT code often warns that a k-mesh, which is shifted off Γ, lacks the crystal's symmetry. For 107 bulk crystals with that warning, the HSE06 gaps were within 0.1 eV of VASP's. Its effect on the slabs is untested.", "warnings": ["Nothing tests how far the two crystals would react in time, or whether this interface could be grown. Other faces, endings or oxygen contents can give very different values."], "caution": "Some of these results are doubtful; see the notes after them.", "substrate": {"formula": "HfO2", "space_group": "Fm-3m", "lattice_lengths_A": [5.038, 5.038, 5.038], "face": "(110)", "cells_in_the_ending": 1, "outer_planes_before_relaxing": "HfO₂, HfO₂ at 1.8 Å", "on_the_relaxed_bare_face": "each element's outermost atom lies at a depth of 0.0 Å for O and 0.3 Å for Hf", "hse06_gap_eV": 5.43, "r2scan_rvv10_gap_without_spin_orbit_coupling_eV": 4.29, "spin_orbit_coupling_included": true, "bare_ionisation_energy_eV": 6.62, "bare_electron_affinity_eV": 1.18}, "film": {"formula": "NbRuSb", "space_group": "F-43m", "lattice_lengths_A": [6.15, 6.15, 6.15], "face": "(110)", "cells_in_the_ending": 1, "outer_planes_before_relaxing": "NbRuSb, NbRuSb at 2.2 Å", "on_the_relaxed_bare_face": "each element's outermost atom lies at a depth of 0.0 Å for Sb, 0.4 Å for Nb and 0.4 Å for Ru", "note": "The lattice lengths are the unstrained crystal's, and the bare levels the strained film's.", "hse06_gap_eV": 0.99, "r2scan_rvv10_gap_without_spin_orbit_coupling_eV": 0.56, "spin_orbit_coupling_included": true, "bare_ionisation_energy_eV": 4.68, "bare_electron_affinity_eV": 3.68}, "fit": "2 cells of NbRuSb(110) on 3 of HfO₂(110), with [001] along [1-1-2], in 53.8 Å² and 165 atoms; the film is strained by +0.3% and +0.3% in the plane and −0.2% along its normal", "values": {"valence_offset_eV": 3.31, "conduction_offset_eV": -1.13, "work_of_separation_J_per_m2": 1.97, "shortest_distance_across_A": 1.96, "interface_dipole_eV": 1.37, "alignment": "straddling (type I), with the lower conduction edge in NbRuSb and the higher valence edge in NbRuSb"}, "standard_errors": {}, "definitions": {"valence_offset_eV": "The film's valence edge less the substrate's.", "conduction_offset_eV": "The film's conduction edge less the substrate's.", "work_of_separation_J_per_m2": "The energy to part the interface into two relaxed slabs, with the film still strained.", "shortest_distance_across_A": "The shortest distance between an atom of the substrate and one of the film.", "interface_dipole_eV": "How far joining raises the film's levels against the substrate's, from where a common vacuum level puts them."}, "search": ["the learned potential PET-MAD, with D3's dispersion, relaxed 32 placings, and has a work of separation of 2.12 J/m² for this one", "HfO₂ ends, before relaxing and in one cell of its face, in HfO₂, HfO₂ at 1.8 Å", "NbRuSb ends, before relaxing and in one cell of its face, in NbRuSb, NbRuSb at 2.2 Å"], "other_endings": [], "bonding": "shortest distance across 1.96 Å (Nb–O, the film's atom first); contacts within 1.17 times their covalent radii and 0.7 Å of both atoms' shortest: Nb–O 3.7 per nm² at 1.96–2.02 Å, Ru–O 3.7 per nm² at 2.39–2.43 Å, Ru–Hf 3.7 per nm² at 2.89–3.01 Å, Sb–Hf 3.7 per nm² at 2.93–2.95 Å", "structure": {"cell_A": [[3.562, 5.038, 0.0], [-7.125, 5.038, 0.0], [0.0, 0.0, 56.0]], "symbols": "Hf O O Hf O O Hf O O Hf O O Hf O O Hf O O Hf O O Hf O O Hf O O Hf O O Hf O O Hf O O Hf O O Hf O O Hf O O Hf O O Hf O O Hf O O Hf O O Hf O O Hf O O Hf O O Hf O O Hf O O Hf O O Hf O O Hf O O Hf O O Hf O O Hf O O Hf O O Hf O O Hf O O Nb Ru Sb Nb Ru Sb Nb Ru Sb Nb Ru Sb Nb Ru Sb Nb Ru Sb Nb Ru Sb Nb Ru Sb Nb Ru Sb Nb Ru Sb Nb Ru Sb Nb Ru Sb Nb Ru Sb Nb Ru Sb Nb Ru Sb Nb Ru Sb Nb Ru Sb Nb Ru Sb Nb Ru Sb Nb Ru Sb Nb Ru Sb Nb Ru Sb", "substrate_atoms": 99, "positions_from_the_learned_potential_A": [[0.0, 5.03, 7.2], [-1.78, 6.25, 6.94], [-5.34, 3.82, 6.94], [-1.78, 7.55, 8.6], [-3.56, 3.76, 8.77], [-3.56, 6.3, 8.77], [-3.56, 5.04, 10.62], [-1.78, 6.3, 10.55], [-5.34, 3.78, 10.55], [-1.78, 7.56, 12.33], [-3.56, 8.82, 12.33], [-0.0, 6.3, 12.33], [-3.56, 5.04, 14.11], [-1.78, 6.3, 14.11], [-1.78, 8.82, 14.11], [-1.78, 7.56, 15.9], [-3.56, 8.82, 15.9], [-3.56, 6.3, 15.9], [-3.56, 5.04, 17.68], [-1.78, 6.3, 17.68], [-1.78, 8.82, 17.68], [-1.78, 7.56, 19.46], [-3.56, 8.82, 19.46], [-3.56, 6.3, 19.46], [-3.55, 4.97, 21.17], [-1.88, 6.23, 21.31], [-1.74, 8.75, 21.36], [-1.94, 7.49, 23.14], [-3.67, 8.91, 22.99], [-3.77, 6.45, 23.31], [-3.57, 5.02, 24.8], [-1.81, 6.27, 24.93], [-5.28, 3.88, 24.54], [-3.56, 5.03, 7.2], [-5.34, 6.25, 6.94], [1.78, 3.82, 6.94], [-5.34, 7.55, 8.6], [-3.56, 8.8, 8.77], [0.0, 1.26, 8.77], [3.56, 5.04, 10.62], [-5.34, 6.3, 10.55], [1.78, 3.78, 10.55], [1.78, 2.52, 12.33], [0.0, 3.78, 12.33], [-3.56, 6.3, 12.33], [-0.0, 0.0, 14.11], [-5.34, 6.3, 14.11], [1.78, 3.78, 14.11], [1.78, 2.52, 15.9], [-0.0, 3.78, 15.9], [-0.0, 1.26, 15.9], [0.0, 0.0, 17.68], [-5.34, 6.3, 17.68], [1.78, 3.78, 17.68], [1.78, 2.52, 19.46], [0.0, 3.78, 19.46], [-0.0, 1.26, 19.46], [-7.06, 5.06, 21.19], [-5.31, 6.26, 21.24], [1.7, 3.75, 21.25], [1.71, 2.66, 22.98], [-0.12, 3.9, 23.06], [0.19, 1.32, 23.16], [3.49, 4.97, 24.72], [-5.45, 6.07, 25.51], [1.68, 3.72, 24.9], [-3.56, 10.07, 7.2], [1.78, 6.25, 6.94], [-1.78, 3.82, 6.94], [-1.78, 2.52, 8.6], [0.0, 3.76, 8.77], [0.0, 6.3, 8.77], [-0.0, 5.04, 10.62], [-1.78, 1.26, 10.55], [-1.78, 3.78, 10.55], [-1.78, 2.52, 12.33], [-3.56, 3.78, 12.33], [-0.0, 1.26, 12.33], [0.0, 5.04, 14.11], [-1.78, 1.26, 14.11], [-1.78, 3.78, 14.11], [-1.78, 2.52, 15.9], [-3.56, 3.78, 15.9], [0.0, 6.3, 15.9], [-0.0, 5.04, 17.68], [-1.78, 1.26, 17.68], [-1.78, 3.78, 17.68], [-1.78, 2.52, 19.46], [-3.56, 3.78, 19.46], [0.0, 6.3, 19.46], [-0.07, 5.03, 21.17], [1.83, 6.23, 21.37], [-1.74, 3.71, 21.16], [-1.77, 2.48, 23.04], [-3.15, 4.01, 23.07], [-0.09, 6.49, 23.03], [0.03, 5.14, 24.69], [1.81, 6.21, 24.65], [-1.73, 3.75, 25.26], [-1.44, 3.99, 48.77], [1.19, 3.94, 48.75], [-3.2, 9.07, 49.06], [2.07, 5.19, 46.81], [-2.34, 2.73, 46.75], [0.29, 2.67, 46.68], [-5.03, 6.47, 44.55], [1.2, 3.95, 44.56], [0.31, 6.46, 44.6], [2.09, 5.2, 42.41], [-5.93, 5.2, 42.42], [0.3, 2.68, 42.42], [-5.04, 6.46, 40.24], [1.2, 3.94, 40.25], [-3.26, 8.98, 40.25], [2.09, 5.2, 38.08], [-5.93, 5.2, 38.08], [0.3, 2.68, 38.08], [-5.04, 6.46, 35.91], [1.2, 3.94, 35.91], [-3.26, 8.98, 35.91], [2.09, 5.2, 33.74], [-5.93, 5.2, 33.74], [0.3, 2.68, 33.74], [-5.04, 6.46, 31.56], [1.2, 3.93, 31.56], [-3.27, 8.98, 31.59], [2.06, 5.18, 29.42], [-5.92, 5.22, 29.44], [0.28, 2.69, 29.4], [-5.02, 6.54, 27.29], [1.17, 3.92, 27.22], [-3.24, 8.85, 27.39], [-5.01, 6.51, 48.77], [-2.37, 6.46, 48.75], [0.36, 6.55, 49.06], [-1.49, 7.71, 46.81], [-5.9, 5.25, 46.75], [-3.27, 5.19, 46.68], [-1.47, 3.95, 44.55], [-2.36, 6.47, 44.56], [-3.25, 8.98, 44.6], [-1.48, 7.72, 42.41], [-2.36, 2.68, 42.42], [-3.26, 5.2, 42.42], [-1.48, 3.94, 40.24], [-2.36, 6.46, 40.25], [0.3, 6.46, 40.25], [-1.48, 7.72, 38.08], [-2.36, 2.68, 38.08], [-3.26, 5.2, 38.08], [-1.48, 3.94, 35.91], [-2.36, 6.46, 35.91], [0.3, 6.46, 35.91], [-1.48, 7.72, 33.74], [-2.36, 2.68, 33.74], [-3.26, 5.2, 33.74], [-1.48, 3.93, 31.58], [-2.37, 6.47, 31.56], [0.29, 6.43, 31.61], [-1.48, 7.68, 29.45], [-2.38, 2.68, 29.49], [-3.26, 5.18, 29.41], [-1.47, 3.92, 27.21], [-2.4, 6.25, 27.16], [0.3, 6.52, 27.36]], "relaxed_positions_A": [[0.0, 5.03, 7.2], [-1.78, 6.25, 6.94], [-5.34, 3.82, 6.94], [-1.78, 7.55, 8.6], [-3.56, 3.76, 8.77], [-3.56, 6.3, 8.77], [-3.56, 5.04, 10.62], [-1.78, 6.3, 10.55], [-5.34, 3.78, 10.55], [-1.78, 7.56, 12.33], [-3.56, 8.82, 12.33], [0.0, 6.3, 12.33], [-3.56, 5.04, 14.11], [-1.78, 6.3, 14.11], [-1.78, 8.82, 14.11], [-1.78, 7.56, 15.9], [-3.56, 8.82, 15.9], [-3.56, 6.3, 15.9], [-3.56, 5.04, 17.68], [-1.78, 6.3, 17.68], [-1.78, 8.82, 17.68], [-1.78, 7.56, 19.46], [-3.56, 8.82, 19.46], [-3.56, 6.3, 19.46], [-3.58, 4.97, 21.22], [-1.86, 6.16, 21.28], [-1.74, 8.67, 21.33], [-1.93, 7.47, 23.13], [-3.67, 8.92, 22.99], [-3.78, 6.42, 23.21], [-3.6, 5.04, 24.78], [-1.84, 6.25, 24.84], [-5.28, 3.86, 24.51], [-3.56, 5.03, 7.2], [-5.34, 6.25, 6.94], [1.78, 3.82, 6.94], [-5.34, 7.55, 8.6], [-3.56, 8.8, 8.77], [0.0, 1.26, 8.77], [3.56, 5.04, 10.62], [-5.34, 6.3, 10.55], [1.78, 3.78, 10.55], [1.78, 2.52, 12.33], [0.0, 3.78, 12.33], [-3.56, 6.3, 12.33], [0.0, 0.0, 14.11], [-5.34, 6.3, 14.11], [1.78, 3.78, 14.11], [1.78, 2.52, 15.9], [0.0, 3.78, 15.9], [0.0, 1.26, 15.9], [0.0, 0.0, 17.68], [-5.34, 6.3, 17.68], [1.78, 3.78, 17.68], [1.78, 2.52, 19.46], [0.0, 3.78, 19.46], [0.0, 1.26, 19.46], [-7.06, 5.06, 21.23], [-5.31, 6.14, 21.15], [1.68, 3.63, 21.28], [1.71, 2.68, 23.12], [-0.11, 3.94, 23.08], [0.18, 1.34, 23.06], [3.52, 4.99, 24.71], [-5.46, 6.15, 25.35], [1.7, 3.73, 24.9], [-3.56, 10.07, 7.2], [1.78, 6.25, 6.94], [-1.78, 3.82, 6.94], [-1.78, 2.52, 8.6], [0.0, 3.76, 8.77], [0.0, 6.3, 8.77], [-0.0, 5.04, 10.62], [-1.78, 1.26, 10.55], [-1.78, 3.78, 10.55], [-1.78, 2.52, 12.33], [-3.56, 3.78, 12.33], [0.0, 1.26, 12.33], [0.0, 5.04, 14.11], [-1.78, 1.26, 14.11], [-1.78, 3.78, 14.11], [-1.78, 2.52, 15.9], [-3.56, 3.78, 15.9], [0.0, 6.3, 15.9], [0.0, 5.04, 17.68], [-1.78, 1.26, 17.68], [-1.78, 3.78, 17.68], [-1.78, 2.52, 19.46], [-3.56, 3.78, 19.46], [0.0, 6.3, 19.46], [-0.04, 5.02, 21.22], [1.81, 6.16, 21.34], [-1.72, 3.63, 21.17], [-1.77, 2.52, 23.09], [-3.19, 4.01, 23.05], [-0.07, 6.5, 23.02], [0.01, 5.17, 24.74], [1.83, 6.19, 24.62], [-1.73, 3.74, 25.16], [-1.52, 3.95, 48.78], [1.12, 3.91, 48.76], [-3.28, 9.03, 49.08], [2.0, 5.16, 46.83], [-2.41, 2.7, 46.77], [0.22, 2.64, 46.7], [-5.11, 6.44, 44.57], [1.12, 3.92, 44.57], [0.23, 6.43, 44.62], [2.01, 5.17, 42.43], [-6.0, 5.17, 42.43], [0.23, 2.65, 42.43], [-5.11, 6.43, 40.26], [1.12, 3.91, 40.26], [-3.33, 8.94, 40.26], [2.01, 5.17, 38.09], [-6.0, 5.17, 38.09], [0.23, 2.65, 38.09], [-5.11, 6.43, 35.92], [1.12, 3.91, 35.92], [-3.33, 8.94, 35.92], [2.01, 5.17, 33.75], [-6.0, 5.17, 33.75], [0.23, 2.65, 33.75], [-5.11, 6.43, 31.57], [1.12, 3.9, 31.57], [-3.34, 8.94, 31.59], [1.98, 5.15, 29.41], [-5.99, 5.19, 29.45], [0.2, 2.65, 29.41], [-5.13, 6.48, 27.26], [1.08, 3.88, 27.24], [-3.31, 8.85, 27.38], [-5.08, 6.47, 48.78], [-2.45, 6.43, 48.76], [0.29, 6.51, 49.08], [-1.56, 7.68, 46.83], [-5.97, 5.21, 46.77], [-3.34, 5.15, 46.7], [-1.54, 3.92, 44.57], [-2.44, 6.43, 44.57], [-3.33, 8.95, 44.62], [-1.55, 7.69, 42.43], [-2.44, 2.65, 42.43], [-3.33, 5.16, 42.43], [-1.55, 3.91, 40.26], [-2.44, 6.43, 40.26], [0.23, 6.42, 40.26], [-1.55, 7.69, 38.09], [-2.44, 2.65, 38.09], [-3.33, 5.16, 38.09], [-1.55, 3.91, 35.92], [-2.44, 6.43, 35.92], [0.23, 6.42, 35.92], [-1.55, 7.69, 33.75], [-2.44, 2.65, 33.75], [-3.33, 5.16, 33.75], [-1.56, 3.9, 31.59], [-2.45, 6.43, 31.57], [0.22, 6.4, 31.62], [-1.55, 7.66, 29.43], [-2.45, 2.65, 29.51], [-3.33, 5.15, 29.39], [-1.56, 3.86, 27.16], [-2.45, 6.24, 27.15], [0.24, 6.53, 27.34]], "largest_force_eV_per_A": 0.059}, "notes_on_the_results": {"warnings": ["Alone, the slab of NbRuSb has states deep in its gap, as a face that isn't fully reconstructed does. Its bare levels, the dipole and the work may therefore be far from a real surface's, and so may the line-up where the crystals hardly bond."]}, "run_times": ["structure search with the learned potential PET-MAD and D3 (165 atoms): 401 s on 16 vCPUs (AMD EPYC).", "r²SCAN+rVV10 potentials and edges of a bulk crystal in our DFT code, 2 runs (3 atoms): 7 s each on 16 vCPUs (Intel Xeon).", "HSE06 band edges of a bulk crystal in our DFT code, 2 runs (3 atoms): 8 to 9 s each on 16 vCPUs (AMD EPYC, Intel Xeon).", "r²SCAN+rVV10 relaxation of a slab in our DFT code, 3 runs (66 to 165 atoms): 106 to 1,924 s each on 16 vCPUs (Intel Xeon).", "r²SCAN+rVV10 single point of a slab in our DFT code, 3 runs (66 to 165 atoms): 80 to 343 s each on 16 vCPUs (AMD EPYC)."]}